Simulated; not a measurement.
{"formula": "Cm4Zr3TiO14", "space_group": "R-3m", "property": "magnetic ground state among collinear orders", "method": {"name": "r²SCAN", "program": "dft", "known_error": "On compounds of Ce, Yb and the actinides in our tests, it told rightly whether a magnet has a net moment or is an antiferromagnet in 29 of 41, and gave moments to 30 of 43 that have no magnetic order."}, "notes": ["The moments are spins alone, and a site's is that within a sphere whose radius is about 0.4 of its atom's shortest bond.", "A label such as Cm1 counts that element's sites, in the structure's order.", "The values with spin–orbit coupling rest on a further run, with no atom moved and the spins started along c. All the others leave it out.", "Nearly all the compounds of Cm from which the hull is built are copies of like elements' compounds, so a missing competing phase is likelier than usual.", "The gap in r²SCAN is typically 20 to 30% too narrow, by our tests.", "With spin–orbit coupling a gap in r²SCAN is usually too narrow, so it needn't be nearer the real one than the gap without."], "caution": "Some of these results are doubtful; see the notes after them.", "structure": {"cell": {"a": 7.48, "c": 18.34}, "sites": [["Cm", "3a", 0, 0, 0], ["Cm", "9d", 0.5, 0, 0.5], ["Zr", "9e", 0.5, 0, 0], ["Ti", "3b", 0, 0, 0.5], ["O", "6c", 0, 0, 0.1258], ["O", "18h", 0.1313, 0.8687, 0.4447], ["O", "18h", 0.1406, 0.8594, 0.698]], "relaxed_in": "r²SCAN", "starting_structure": "a guess, made by putting other elements into another crystal's structure, with its cell estimated from like compounds, by learned potentials and a fit to DFT's volumes"}, "values": {"magnetic_order": "ferrimagnetic", "kind_of_order_is_decided_in_this_method": true, "net_moment_μB_per_formula_unit": 0.0, "site_moments_μB": {"Cm1": 6.36, "Cm2": [6.34, -6.34]}, "with_spin_orbit": {"sizes_of_spin_moments_μB": {"Cm": 6.17}}, "without_it_on_the_same_k_points": {"sizes_of_spin_moments_μB": {"Cm": 6.34}}, "list_of_orders": [{"order": "spins opposed in 2/3 of the Cm2–Cm2 pairs at 3.74 Å, 2/3 of the Cm1–Cm2 pairs at 3.74 Å and 1/3 at 6.48 Å", "energy_meV_per_magnetic_atom": -17.2}, {"order": "the ground state's order (spins opposed in 2/3 of the Cm2–Cm2 pairs at 3.74 Å, 2/3 of the Cm1–Cm2 pairs at 3.74 Å and 2/3 at 6.48 Å)", "energy_meV_per_magnetic_atom": -17.0}, {"order": "spins opposed in none of the Cm2–Cm2 pairs at 3.74 Å, all of the Cm1–Cm2 pairs at 3.74 Å and all at 6.48 Å", "energy_meV_per_magnetic_atom": -13.4}, {"order": "parallel spins", "energy_meV_per_magnetic_atom": 0}]}, "ground_state": {"method": "r²SCAN", "program": "dft", "energy_above_hull_meV_per_atom": 11}, "notes_on_the_results": {"notes": ["By their coarse meshes of k-points, the list's energies can be several meV off.", "Its opposed Cm moments are equal, as in an antiferromagnet, and it counts as ferrimagnetic only because no symmetry relates their sites. Spins are opposed in 2/3 of the Cm2–Cm2 pairs at 3.74 Å and in 2/3 of the Cm1–Cm2 pairs at 3.74 Å.", "No state is clearly lower than this one, of those found from seven collinear starts. The list's distances and energies, per Cm, are from rougher runs with fewer k-points, on the structure relaxed from parallel spins. With the full k-points, and relaxed only where that promised a gain, this state lies 17.0 meV per Cm below parallel spins. Relaxing this order promised next to no gain, so its structure is the one to which the parallel start relaxed. The list leaves out further states, from −12.8 up."]}}